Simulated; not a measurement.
{"property": "segregation of a dopant, solute or vacancy to a planar fault", "host": "Si", "host_structure": "diamond-cubic", "fault": "extrinsic stacking fault on (1 1 1)", "guest": "interstitial H, at a charge of +1", "series": ["Interstitials at the extrinsic stacking fault on (1 1 1) in diamond-cubic Si"], "definition": "A segregation energy is that of the cell with the guest at a site, less that with it at the reference, 15.7 Å from the fault's middle. A negative one means that the fault binds the guest. The cell has a uniform background of opposite charge, and no free carriers. The record is for this charge alone, which needn't be the stable one.", "method": "r²SCAN in VASP 6.6.1, with plane waves and PAW, in a fixed periodic cell of 240 sites, in which the faults lie 31 Å apart and the guest 13.3 Å from its images. The learned potential PET-MAD, which knows no charge, relaxed 17 starts, in the empty spheres and bonds near the fault and far from it. r²SCAN relaxed every atom from 12 starts, among them the potential's lowest forms, shaken and without symmetry. It took the PAW files Si and H, and our own optimiser moved the atoms. Any Bader charges are critic2's, on VASP's grid, and any moments are within the PAW spheres. The plane waves had a cutoff of 350 eV, with Gaussian smearing of 0.01 eV, and energies are taken to zero width. The k-mesh was 2×2×1, shifted off Γ. Each final structure was run with and without spin, unless it had closed shells and a gap of over 0.4 eV, and the lower state kept. HSE06 and PBEsol repeated the main sites as single points on r²SCAN's structures, at 350 and 350 eV. The structures were scaled by 0.999 for PBEsol, which brings the pure host to that functional's own volume. HSE06 began from r²SCAN's spin, at the one k-point (¼, ¼, ¼) and with a coarser grid for the orbitals, and its energies add r²SCAN's change from those to its own mesh and grid. There is no spin–orbit coupling, and no vibration or temperature. Neighbours are listed out to 2.87 Å, or to 1.22 times the nearest one's distance if that is more. The clean fault's and the perfect crystal's values are from smaller cells, with their own meshes and cutoffs. VASP's warning BRMIX is harmless where it comes from starting a charged cell with neutral atoms' densities.", "known_errors": "No segregation energy has been checked against a measurement. Wider or longer cells moved ten guests' energies by 0.003 eV (3%) on average, and at most by 0.019. A search with about three times the starts, and harder shakes, changed one of 32 cases drawn at random by over 0.01 eV: an interstitial H, by 0.08. None of those guests had a lone pair. Any checks and tests that are quoted were made in another program, our DFT code, on like cells. On 33 cases in semiconductors, the two programs' segregation energies differed on average by 0.005 eV (2%) in r²SCAN and 0.004 (2%) in HSE06, and at most by 0.04 of 1.5 eV.", "segregation_energy_on_the_lowest_site_found_in_or_beside_the_fault_eV": {"r2SCAN": -0.055, "HSE06": -0.049, "PBEsol": -0.051}, "agreement": "The methods agree on the sign. They span 0.006, or 12% of their mean size.", "sites": [{"height_ang": 0.0, "segregation_energy_eV": {"r2SCAN": 0.036}, "r2SCAN": {"neighbours_ang": "2 Si at 1.581", "bader_charge_e": -0.7, "gap_on_a_mesh_that_misses_the_band_edges_eV": 0.9}}, {"height_ang": -1.6, "segregation_energy_eV": {"r2SCAN": -0.002, "HSE06": 0.01, "PBEsol": 0.003}, "r2SCAN": {"neighbours_ang": "1 Si at 1.579, 1 Si at 1.590", "bader_charge_e": -0.7, "gap_on_a_mesh_that_misses_the_band_edges_eV": 0.74}}, {"height_ang": -3.15, "segregation_energy_eV": {"r2SCAN": -0.055, "HSE06": -0.049, "PBEsol": -0.051}, "r2SCAN": {"neighbours_ang": "2 Si at 1.591", "bader_charge_e": -0.7, "gap_on_a_mesh_that_misses_the_band_edges_eV": 0.92}}, {"height_ang": -4.64, "segregation_energy_eV": {"r2SCAN": 0.004}, "r2SCAN": {"neighbours_ang": "1 Si at 1.581, 1 Si at 1.590", "bader_charge_e": -0.7, "gap_on_a_mesh_that_misses_the_band_edges_eV": 0.69}}, {"height_ang": 14.09, "segregation_energy_eV": {"r2SCAN": 0.009}, "r2SCAN": {"neighbours_ang": "2 Si at 1.583", "bader_charge_e": -0.7, "gap_on_a_mesh_that_misses_the_band_edges_eV": 0.64}}, {"height_ang": -15.72, "role": "the reference", "stands_at_eV": 0.0, "r2SCAN": {"neighbours_ang": "2 Si at 1.585", "bader_charge_e": -0.7, "gap_on_a_mesh_that_misses_the_band_edges_eV": 0.68}}], "clean_fault_r2SCAN": {"energy_mJ_per_m2": 42.3, "expansion_along_the_normal_ang": 0.036, "volume_for_each_site_ang3": 20.15}, "perfect_crystal_r2SCAN": {"space_group": "Fd-3m (227)", "unstrained_cell_to_which_the_indices_refer": {"a_ang": 5.44, "b_ang": 5.44, "c_ang": 5.44, "alpha": 90.0, "beta": 90.0, "gamma": 90.0}, "bulk_modulus_at_fixed_shape_and_sites_GPa": 98, "unstrained_gap_on_its_own_denser_mesh_eV": 0.78}, "structures_r2SCAN": {"about": "The atoms are those nearest the guest, in Å from it, with z along the fault's normal.", "cell_ang": [[11.54, -6.663, 0.0], [0.0, 13.325, 0.0], [0.0, 0.0, 31.444]], "at_a_height_of_-3.15_ang": ["H 0.000 0.000 0.000", "Si -0.033 0.014 1.589", "Si -0.035 0.011 -1.592", "Si 1.950 1.158 -2.035", "Si 1.951 1.160 2.033", "Si -0.034 -2.278 2.032", "Si -0.035 -2.280 -2.035", "Si -2.018 1.159 2.027", "Si -2.019 1.158 -2.031", "Si 3.821 0.002 -1.189", "Si 3.822 0.003 1.187", "Si 1.903 -3.321 1.187", "Si 1.903 -3.321 -1.189", "Si 1.884 3.357 -1.189", "Si 1.886 3.358 1.187", "Si -1.970 -3.321 1.187", "Si -1.971 -3.322 -1.189", "Si -1.953 3.358 -1.189", "Si -1.953 3.359 1.187", "Si -3.891 0.003 1.187", "Si -3.891 0.002 -1.189"], "at_the_reference": ["H 0.000 0.000 0.000", "Si -0.072 -0.013 -1.583", "Si -0.072 -0.013 1.583", "Si 1.912 1.132 -2.031", "Si 1.911 -1.159 2.030", "Si -0.073 2.277 2.026", "Si -0.072 -2.304 -2.023", "Si -2.056 1.132 -2.020", "Si -2.057 -1.159 2.019", "Si 3.779 -0.002 1.179", "Si 3.780 -0.025 -1.180", "Si 1.864 3.317 1.178", "Si 1.844 3.329 -1.181", "Si 1.866 -3.345 -1.178", "Si 1.844 -3.356 1.180", "Si -1.989 3.331 -1.178", "Si -2.010 3.319 1.180", "Si -1.989 -3.358 1.178", "Si -2.010 -3.346 -1.180", "Si -3.928 -0.026 -1.179", "Si -3.929 -0.001 1.178"]}, "run_times": ["r²SCAN relaxation of the perfect crystal, in VASP (2 atoms): 40 s on 16 vCPUs (AMD EPYC).", "r²SCAN relaxation of a fault, with single points of it and of the perfect crystal, in VASP (20 atoms): 206 s on 32 vCPUs (AMD EPYC).", "a search of a guest's sites and forms on the learned potential PET-MAD (240 atoms): 147 s on 16 vCPUs (AMD EPYC).", "r²SCAN runs of the wide cell without a guest, in VASP, 2 runs (240 atoms): 891 to 2,368 s each on 32 vCPUs (AMD EPYC).", "r²SCAN relaxation and single point of a guest at one site, in VASP, 12 runs (241 atoms): 1,448 to 16,943 s each on 32 vCPUs (AMD EPYC, Intel Xeon).", "HSE06 single points on r²SCAN's structures, in VASP, 3 runs (241 atoms): 1,908 to 2,401 s each on 32 vCPUs (AMD EPYC).", "PBEsol search for the perfect crystal's volume, in VASP (2 atoms): 10 s on 16 vCPUs (Intel Xeon).", "PBEsol single points on r²SCAN's structures, in VASP, 3 runs (241 atoms): 250 to 353 s each on 32 vCPUs (AMD EPYC, Intel Xeon)."]}